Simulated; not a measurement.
{"property": "how strain changes a point defect's energies", "host": "silicon", "formula": "Si", "defect": "Pt on a site of Si paired with Sn on a site of Si", "symbol": "Pt_Si–Sn_Si", "method": "Plane-wave PAW DFT, in a supercell of 256 sites with one k-point away from Γ, Gaussian smearing of 0.01 eV and no symmetry, at 0 K and without vibrations, dispersion or spin–orbit coupling. Each charge starts from its own lowest site, structure and spin, which a search of many sites, rebonded shapes and random moves had found in r²SCAN and HSE06, without strain and with an older build. Other low shapes or spins were tried again here, and any that came lower was taken. HSE06 relaxed the atoms to 0.005 eV/Å without strain, and to 0.01 at each strain of the series. DD-r²SCAN and r²SCAN each moved the atoms again, without strain. Each method has its own lattice and elastic constants, and its cutoff's middle is 390 eV in HSE06, 570 eV in DD-r²SCAN and 570 eV in r²SCAN. DD-r²SCAN is a dielectric-dependent global hybrid on r²SCAN, whose 8.5% of exact exchange is the inverse of r²SCAN's optical permittivity. G₀W₀ gives only the slope of the host's gap, on r²SCAN's orbitals and lattice and among 6×6×6 k-points, and warned that its gap or screening isn't converged. Each relaxed cell was searched for lower electronic states, with an open shell's net spin held. A strained one starts from the unstrained structure and magnetic order, so another form may come lower under strain. Dipoles come from the stress less the perfect supercell's, averaged over the defect's own symmetry. Charged formation energies have Kumagai and Oba's correction, with r²SCAN's static permittivity and its slope in the strain. Their dipoles take the band edge's own slope, in place of the program's estimated offset.", "known_error": "Against measurements, and as a share of their mean size, HSE06 missed the volumes of 12 dopants in Si, Ge, GaAs and diamond by 20% on average, the pressure shifts of 16 levels in Si, Ge, GaAs and InP by 19%, and the traceless dipoles of 6 defects in Si and diamond by 26%, with every clear sign right. Most of those levels' shifts are largely the band's own. No other host was checked, and so no oxide or nitride.", "definitions": "Strain and stress are positive in tension. The conventional cell's a lies along x and its b in the plane of x and y, and tensors are listed as xx, yy, zz, yz, xz and xy. The elastic dipole is minus the formation energy's slope in the strain, with the atoms' chemical potentials fixed. The relaxation volume is that energy's slope in the pressure, where 1 Å³ is 6.24 meV/GPa. It's the crystal's change of volume at a fixed number of sites. An atom's listed neighbours are only its nearest, and may leave out bonds that are over about a tenth longer. A charged defect's values depend on where its electrons go, and have the Fermi level tied to the valence band's top unless they name the conduction band. Where a strain splits either edge, dipoles and slopes take its mean, while the series takes the highest valence state and the lowest conduction one. Under biaxial strain the crystal is a film on the named plane with a free face, and under uniaxial stress a bar along the named direction with free sides, both by linear elasticity. Slopes are for the printed orientation under each equivalent plane or direction. The series takes at each sign the one that lowers the energy most, as if the defect could turn. Each charge is oriented and turned by itself, so the difference of two charges' printed slopes needn't be a level's.", "notes": ["At the charge 0: Another spin lay close in the search, so the spin is uncertain.", "By the search it can also take the charge +2, at which it wasn't strained.", "At a biaxial strain of -1% in HSE06, the charge 0 may have changed its form, as an atom moved 0.23 Å and its energy is 22 meV lower than the stresses account for."], "host_crystal": {"space_group": "Fd-3m", "a_b_c_Å": {"HSE06": [5.439, 5.439, 5.439], "DD-r²SCAN": [5.438, 5.438, 5.438], "r²SCAN": [5.444, 5.444, 5.444]}, "volume_per_atom_Å3": {"HSE06": 20.11, "DD-r²SCAN": 20.1, "r²SCAN": 20.17}, "bulk_modulus_GPa": {"HSE06": 98, "DD-r²SCAN": 99, "r²SCAN": 97}, "elastic_constants_in_HSE06_GPa": {"C11": 169, "C12": 63, "C44": 81}, "band_gap_eV": {"HSE06": 1.14, "DD-r²SCAN": 1.13, "r²SCAN": 0.77}, "gap_under_pressure_meV_per_GPa": {"HSE06": -17.8, "DD-r²SCAN": -17.0, "r²SCAN": -17.7, "G₀W₀": -15.4}, "dipole_to_add_per_unit_charge_for_the_conduction_band_in_HSE06_eV": [-1.7, -1.7, -1.7, 0.0, 0.0, 0.0]}, "states": [{"charge": 1, "net_spin_μB": 1, "structure_in_HSE06": {"point_group_within_0.04_Å": "m", "in_words": "One Pt has 3 Si at 2.34 Å and 1 Sn at 2.60 Å, and lies 0.32 Å from a site of Si, which in the perfect crystal has 4 neighbours at a mean 2.35 Å. One Sn has 3 Si at 2.55 to 2.56 Å and 1 Pt at 2.60 Å, and lies on a site of Si, which in the perfect crystal has 4 neighbours at a mean 2.35 Å. The largest moments, in μB, are 0.19 on Pt, 0.13 on Si and 0.13 on Si.", "nearest_atoms_Å": ["Pt -0.72 0.72 -0.80", "Sn 0.72 -0.72 0.80", "Si -2.08 -0.85 -1.88", "Si 0.85 2.08 -1.88", "Si -1.94 1.94 0.79", "Si -0.74 -2.21 2.26", "Si 2.21 0.74 2.27", "Si 2.21 -2.21 -0.67"]}, "Bader_charges_and_volumes_in_HSE06": "Pt -1.57 e and 29.7 Å³; Sn +0.43 e and 24.7 Å³", "elastic_dipole_eV": {"HSE06": [7.5, 7.5, 3.9, 0.2, -0.2, 4.8], "DD-r²SCAN": [7.6, 7.6, 4.0, 0.2, -0.2, 4.7], "r²SCAN": [7.6, 7.6, 4.1, 0.2, -0.2, 4.6]}, "relaxation_volume_Å3": {"HSE06": 10.3, "DD-r²SCAN": 10.4, "r²SCAN": 10.6}, "relaxation_volume_with_the_Fermi_level_at_the_conduction_band_Å3": {"HSE06": 7.5, "DD-r²SCAN": 7.6, "r²SCAN": 7.8}, "slopes_of_the_formation_energy": {"meV_per_%_of_biaxial_strain": {"(0 0 1)": {"HSE06": -122, "DD-r²SCAN": -123, "r²SCAN": -122}, "(0 1 0), (1 0 0)": {"HSE06": -58, "DD-r²SCAN": -60, "r²SCAN": -61}}, "meV_per_%_of_strain_under_uniaxial_stress": {"[1 1 0]": {"HSE06": -108, "DD-r²SCAN": -108, "r²SCAN": -106}, "[1 -1 0]": {"HSE06": -6, "DD-r²SCAN": -8, "r²SCAN": -9}, "[1 0 -1], [0 1 1]": {"HSE06": -29, "DD-r²SCAN": -30, "r²SCAN": -30}, "[1 0 1], [0 1 -1]": {"HSE06": -25, "DD-r²SCAN": -26, "r²SCAN": -27}}}}, {"charge": 0, "net_spin_μB": 0, "structure_in_HSE06": {"point_group_within_0.04_Å": "m", "in_words": "One Pt has 3 Si at 2.31 to 2.33 Å and 1 Sn at 2.59 Å, and lies 0.42 Å from a site of Si, which in the perfect crystal has 4 neighbours at a mean 2.35 Å. One Sn has 3 Si at 2.55 to 2.56 Å and 1 Pt at 2.59 Å, and lies on a site of Si, which in the perfect crystal has 4 neighbours at a mean 2.35 Å.", "nearest_atoms_Å": ["Pt -0.70 0.83 -0.70", "Sn 0.70 -0.83 0.70", "Si 0.91 1.71 -2.11", "Si -2.11 1.71 0.91", "Si -1.87 -0.81 -1.86", "Si 2.22 -2.32 -0.71", "Si -0.71 -2.32 2.21", "Si 2.21 0.59 2.21"]}, "elastic_dipole_eV": {"HSE06": [7.8, 0.9, 7.8, -0.1, -8.9, -0.1], "DD-r²SCAN": [8.0, 1.1, 8.0, 0.0, -8.9, 0.0], "r²SCAN": [8.0, 1.2, 8.0, 0.0, -8.6, 0.0]}, "relaxation_volume_Å3": {"HSE06": 9.0, "DD-r²SCAN": 9.2, "r²SCAN": 9.5}, "slopes_of_the_formation_energy": {"meV_per_%_of_biaxial_strain": {"(0 0 1), (1 0 0)": {"HSE06": -29, "DD-r²SCAN": -32, "r²SCAN": -34}, "(0 1 0)": {"HSE06": -149, "DD-r²SCAN": -153, "r²SCAN": -152}}, "meV_per_%_of_strain_under_uniaxial_stress": {"[1 1 0], [0 1 1]": {"HSE06": -13, "DD-r²SCAN": -14, "r²SCAN": -15}, "[1 -1 0], [0 1 -1]": {"HSE06": -15, "DD-r²SCAN": -15, "r²SCAN": -16}, "[1 0 -1]": {"HSE06": -165, "DD-r²SCAN": -166, "r²SCAN": -163}, "[1 0 1]": {"HSE06": 25, "DD-r²SCAN": 23, "r²SCAN": 21}}}}, {"charge": -1, "net_spin_μB": 1, "structure_in_HSE06": {"point_group_within_0.04_Å": "m", "in_words": "One Sn has 3 Si at 2.55 to 2.56 Å and 1 Pt at 2.56 Å, and lies 0.19 Å from a site of Si, which in the perfect crystal has 4 neighbours at a mean 2.35 Å. One Pt has 3 Si at 2.30 to 2.32 Å and 1 Sn at 2.56 Å, and lies 0.41 Å from a site of Si, which in the perfect crystal has 4 neighbours at a mean 2.35 Å. The largest moments, in μB, are 0.24 on Pt and 0.16 on Si.", "nearest_atoms_Å": ["Pt -0.78 0.72 0.71", "Sn 0.78 -0.72 -0.71", "Si -1.74 2.00 -0.94", "Si -1.74 -0.94 2.00", "Si 0.88 1.86 1.86", "Si -0.58 -2.24 -2.24", "Si 2.31 0.68 -2.23", "Si 2.31 -2.23 0.68"]}, "elastic_dipole_eV": {"HSE06": [2.6, 7.6, 7.6, -6.8, 2.7, 2.7], "DD-r²SCAN": [2.9, 7.7, 7.7, -6.8, 2.8, 2.8], "r²SCAN": [2.9, 7.7, 7.7, -6.6, 2.7, 2.7]}, "relaxation_volume_Å3": {"HSE06": 9.8, "DD-r²SCAN": 9.9, "r²SCAN": 10.1}, "relaxation_volume_with_the_Fermi_level_at_the_conduction_band_Å3": {"HSE06": 12.6, "DD-r²SCAN": 12.6, "r²SCAN": 12.9}, "slopes_of_the_formation_energy": {"meV_per_%_of_biaxial_strain": {"(0 0 1), (0 1 0)": {"HSE06": -46, "DD-r²SCAN": -49, "r²SCAN": -50}, "(1 0 0)": {"HSE06": -134, "DD-r²SCAN": -134, "r²SCAN": -132}}, "meV_per_%_of_strain_under_uniaxial_stress": {"[1 1 0], [1 0 1]": {"HSE06": -51, "DD-r²SCAN": -52, "r²SCAN": -52}, "[1 -1 0], [1 0 -1]": {"HSE06": 8, "DD-r²SCAN": 6, "r²SCAN": 6}, "[0 1 1]": {"HSE06": 9, "DD-r²SCAN": 10, "r²SCAN": 9}, "[0 1 -1]": {"HSE06": -134, "DD-r²SCAN": -135, "r²SCAN": -132}}}}], "levels": [{"transition": "(+1/0)", "above_the_valence_band_eV": {"HSE06": 0.35, "DD-r²SCAN": 0.38, "r²SCAN": 0.25}, "growth_of_its_distance_from_the_valence_band_meV_per_GPa": {"HSE06": -8, "DD-r²SCAN": -7, "r²SCAN": -7}, "growth_of_its_distance_from_the_conduction_band_meV_per_GPa": {"HSE06": -10, "DD-r²SCAN": -10, "r²SCAN": -11}}, {"transition": "(0/-1)", "notes": ["In r²SCAN it lies outside the gap."], "above_the_valence_band_eV": {"HSE06": 1.0, "DD-r²SCAN": 0.95, "r²SCAN": 0.78}, "growth_of_its_distance_from_the_valence_band_meV_per_GPa": {"HSE06": 5, "DD-r²SCAN": 4, "r²SCAN": 3}, "growth_of_its_distance_from_the_conduction_band_meV_per_GPa": {"HSE06": -22, "DD-r²SCAN": -21, "r²SCAN": -21}}], "agreement_of_the_methods": "Each of the defect's volumes and slopes has 3 methods. Of the 26 that aren't close to zero, they agree on every sign, and their range is a median 5% of the largest size. They agree on the order of the charges' volumes.", "series_in_HSE06": {"hydrostatic_pressure": {"volume_change_%": [-1.5, 0.0, 1.5], "pressure_GPa": [1.52, 0.0, -1.42], "band_gap_eV": [1.109, 1.136, 1.162], "charge_+1": {"change_in_formation_energy_meV": [96, 0, -94], "the_same_at_the_conduction_band_meV": [69, 0, -68], "mean_distance_from_Pt_to_its_3_nearest_Si_Å": [2.332, 2.341, 2.35], "mean_distance_from_Sn_to_its_3_nearest_Si_Å": [2.541, 2.553, 2.564]}, "charge_0": {"change_in_formation_energy_meV": [83, 0, -82], "mean_distance_from_Pt_to_its_3_nearest_Si_Å": [2.309, 2.317, 2.324], "mean_distance_from_Sn_to_its_3_nearest_Si_Å": [2.544, 2.556, 2.567]}, "charge_-1": {"change_in_formation_energy_meV": [90, 0, -89], "mean_distance_from_Sn_to_its_3_nearest_Si_Å": [2.546, 2.558, 2.569], "mean_distance_from_Pt_to_its_3_nearest_Si_Å": [2.303, 2.31, 2.317]}, "(+1/0)_above_the_valence_band_eV": [0.34, 0.353, 0.364], "(0/-1)_above_the_valence_band_eV": [1.01, 1.004, 0.997]}, "biaxial_strain_on_(0 0 1)_unless_another_is_named": {"strain_%": [-2.0, -1.0, 0.0, 1.0, 2.0], "stress_GPa": [-3.92, -1.9, 0.0, 1.8, 3.49], "volume_change_per_unit_strain": 1.26, "band_gap_eV": [0.89, 1.015, 1.136, 0.965, 0.799], "rise_of_the_valence_top_beyond_its_mean_slope_meV": [97, 46, 0, 86, 169], "what_spin–orbit_coupling_would_add_to_that_rise_meV": [0, 0, 0, -14, -16], "charge_+1": {"plane": ["(0 1 0)", "(0 1 0)", null, "(0 0 1)", "(0 0 1)"], "change_in_formation_energy_meV": [124, 77, 0, -40, -88], "the_same_at_the_conduction_band_meV": [-123, -44, 0, -211, -425], "mean_distance_from_Pt_to_its_3_nearest_Si_Å": [2.326, 2.334, 2.341, 2.348, 2.355], "mean_distance_from_Sn_to_its_3_nearest_Si_Å": [2.533, 2.543, 2.553, 2.562, 2.572]}, "charge_0": {"plane": ["(0 0 1)", "(0 0 1)", null, "(0 1 0)", "(0 1 0)"], "change_in_formation_energy_meV": [-137, -45, 0, -150, -303], "mean_distance_from_Pt_to_its_3_nearest_Si_Å": [2.306, 2.312, 2.317, 2.323, 2.33], "mean_distance_from_Sn_to_its_3_nearest_Si_Å": [2.533, 2.543, 2.556, 2.564, 2.574]}, "charge_-1": {"plane": ["(0 0 1)", "(0 0 1)", null, "(1 0 0)", "(1 0 0)"], "change_in_formation_energy_meV": [-135, -39, 0, -243, -507], "mean_distance_from_Sn_to_its_3_nearest_Si_Å": [2.538, 2.547, 2.558, 2.563, 2.57], "mean_distance_from_Pt_to_its_3_nearest_Si_Å": [2.297, 2.304, 2.31, 2.316, 2.322]}, "(+1/0)_above_the_valence_band_eV": [0.092, 0.231, 0.353, 0.242, 0.138], "(0/-1)_above_the_valence_band_eV": [1.006, 1.01, 1.004, 0.911, 0.799], "notes": ["At -2%, (0/-1) lies in the conduction band, so the charge -1 isn't stable in the gap there, though the supercell holds it."]}, "uniaxial_stress_along_[1 1 0]_unless_another_is_named": {"strain_%": [-1.0, 0.0, 1.0], "stress_GPa": [-1.76, 0.0, 1.7], "volume_change_per_unit_strain": 0.59, "band_gap_eV": [1.027, 1.136, 1.048], "rise_of_the_valence_top_beyond_its_mean_slope_meV": [74, 0, 40], "what_spin–orbit_coupling_would_add_to_that_rise_meV": [-13, 0, -5], "charge_+1": {"direction": ["[1 -1 0]", null, "[1 1 0]"], "change_in_formation_energy_meV": [76, 0, -69], "the_same_at_the_conduction_band_meV": [-33, 0, -157], "mean_distance_from_Pt_to_its_3_nearest_Si_Å": [2.339, 2.341, 2.346], "mean_distance_from_Sn_to_its_3_nearest_Si_Å": [2.55, 2.553, 2.559]}, "charge_0": {"direction": ["[1 0 1]", null, "[1 0 -1]"], "change_in_formation_energy_meV": [-29, 0, -162], "mean_distance_from_Pt_to_its_3_nearest_Si_Å": [2.315, 2.317, 2.321], "mean_distance_from_Sn_to_its_3_nearest_Si_Å": [2.553, 2.556, 2.561]}, "charge_-1": {"direction": ["[0 1 1]", null, "[0 1 -1]"], "change_in_formation_energy_meV": [-106, 0, -173], "mean_distance_from_Sn_to_its_3_nearest_Si_Å": [2.555, 2.558, 2.563], "mean_distance_from_Pt_to_its_3_nearest_Si_Å": [2.308, 2.31, 2.315]}, "(+1/0)_above_the_valence_band_eV": [0.248, 0.353, 0.26], "(0/-1)_above_the_valence_band_eV": [0.927, 1.004, 0.993]}}, "run_times": ["HSE06 relaxation and search for lower states of the perfect supercell, in the DFT code (256 atoms): 30 s on one H200.", "HSE06 relaxation and search for lower states, in the DFT code, 4 runs (256 atoms): 52 to 73 s each on one H100.", "HSE06 relaxations and searches for lower states under strain of the perfect supercell, in the DFT code, 3 runs (256 atoms): 59 to 105 s each on one H100.", "HSE06 relaxations and searches for lower states under strain of the perfect supercell, in the DFT code, 7 runs (256 atoms): 56 to 110 s each on one H200.", "HSE06 relaxations and searches for lower states under strain, in the DFT code, 3 runs (256 atoms): 320 to 331 s each on one H100.", "r²SCAN relaxation and search for lower states of the perfect supercell, in the DFT code (256 atoms): 229 s on 16 vCPUs (AMD EPYC).", "r²SCAN relaxation, in the DFT code (256 atoms): 632 s on 8 vCPUs (AMD EPYC 9755).", "r²SCAN relaxation, in the DFT code (256 atoms): 318 s on 16 vCPUs (AMD EPYC 9755).", "HSE06 relaxation, in the DFT code, 2 runs (256 atoms): 21 to 30 s each on one H100.", "DD-r²SCAN relaxation and search for lower states of the perfect supercell, in the DFT code (256 atoms): 62 s on one H200.", "DD-r²SCAN relaxation and search for lower states, in the DFT code, 3 runs (256 atoms): 81 to 96 s each on one H100.", "r²SCAN relaxation and search for lower states, in the DFT code, 3 runs (256 atoms): 720 to 771 s each on 16 vCPUs (AMD EPYC 9755, Intel Xeon 6975P-C)."]}